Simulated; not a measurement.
{"title": "Diffusion of In through Mo₃Si, as an interstitial", "series": ["Guests in Mo₃Si, between the sites", "In in silicides, between the sites"], "method": "Plane-wave PAW DFT in our DFT code, in a neutral periodic cell of the ideal crystal, of fixed size, at 0 K, with no zero-point energy or spin–orbit coupling. The learned potential PET-MAD-S 1.6 proposed starting structures, and gives none of the values. r²SCAN relaxed them with quicker settings: a 2×2×2 k-mesh, a smearing of 0.2 eV, coarser grids, larger cores for a host's late metals, and plane waves that fade out around 390 eV. r²SCAN's energies are single points at those structures, on a 5×5×5 mesh (interpolated from a coarser one) with that cutoff at 450 eV and a search for lower electronic and magnetic states, and are extrapolated from a smearing of 0.1 eV to none. PBEsol, RPBE and optB86b-vdW gave single points on the coarse mesh, with spin only where r²SCAN has moments and with those structures stretched to each one's own lattice, and take r²SCAN's correction for the mesh.", "search": "The potential found 15 forms and tried 106 paths between them. r²SCAN then made 41 relaxations, screened the saddles that could matter by single points, and made 38 climbing-image elastic bands, from bent starts. No saddle's vibrations were calculated. The search lets the guest push out a host atom that stays near, but adds no other defect to the ideal crystal. This is diffusion through the perfect lattice, while in a real film grain boundaries are often much faster.", "definitions": "The migration barrier is the highest saddle of the lowest path found on which the guest can travel without end, over the defect's lowest form. The highest saddle over the guest's own element is the solution energy plus the barrier. The guest comes from body-centred tetragonal In. A relaxation volume is by how much the defect would swell a free crystal, and directions are on the conventional cell's three axes.", "known_errors": "Interstitials' barriers in compounds haven't been checked against measurements. In tests, a final mesh 1.6 times as dense moved 9 barriers by 0.01 eV on average (0.4% of their size, and 0.03 eV at most), and 21 vacancies' formation energies by 0.03 eV on average (1.4% of their size, and 0.13 eV at most). Cells of twice the size moved 14 barriers by 0.09 eV on average (3.0% of their size, and 0.39 eV at most), and 12 vacancies' formation energies by 0.07 eV on average (2.3% of their size, and 0.29 eV at most). VASP in our DFT code's place moved 7 barriers by 0.01 eV on average (0.3% of their size, and 0.02 eV at most), and 4 vacancies' formation energies by 0.01 eV on average (0.3% of their size, and 0.02 eV at most). The search can miss a lower path or form. Of 53 routes that a test searched again, twice as hard and with other potentials, 4 ended with a saddle or a resting form over 0.1 eV lower, and 2 with one that much higher, by up to 23% of the barrier. ", "host": {"name": "Mo₃Si", "structure": "Cr₃Si type (A15)", "space_group": "Pm-3n (223)", "r²SCAN lattice constants, Å": [4.884, 4.884, 4.884], "r²SCAN bulk modulus, GPa": 264, "supercell": "128 sites, at least 13.81 Å from their images", "formation energy, eV per atom": {"r²SCAN": -0.33, "PBEsol": -0.37, "RPBE": -0.31, "optB86b-vdW": -0.31}, "r²SCAN mean Bader charges, e": {"Mo": 0.21, "Si": -0.62}, "r²SCAN chemical potentials, in eV from the pure elements'": {"Mo-rich": {"Mo": 0.0, "Si": -1.32}, "Si-rich": {"Mo": -0.44, "Si": 0.0}}}, "values": {"migration barrier, eV": {"r²SCAN": 2.88, "PBEsol": 2.79, "RPBE": 2.76, "optB86b-vdW": 2.76}, "solution energy, eV": {"r²SCAN": 7.94, "PBEsol": 7.86, "RPBE": 7.57, "optB86b-vdW": 7.6}, "highest saddle over the guest's own element, eV": {"r²SCAN": 10.82, "PBEsol": 10.64, "RPBE": 10.33, "optB86b-vdW": 10.36}, "directions": "That barrier is for travel in all three dimensions.", "agreement": "r²SCAN, PBEsol, RPBE and optB86b-vdW put the migration barrier from 2.76 to 2.88 eV, a spread of 4% of r²SCAN's value."}, "rates": {"about": "Each is log₁₀ of a rate in s⁻¹, as ν exp(−E/kT) with that functional's energy. ν is 3.3 THz, the frequency in a sine-shaped well of the limiting hop's r²SCAN height, length and mass. That leaves out the entropy and the number of equivalent hops, which can add two or more decades, and an error of 0.1 eV is 0.75 decades at 400 °C.", "one interstitial's passages over the highest saddle": {"100 °C": {"r²SCAN": -26.3, "PBEsol": -25.1, "RPBE": -24.7, "optB86b-vdW": -24.7}, "400 °C": {"r²SCAN": -9.0, "PBEsol": -8.4, "RPBE": -8.1, "optB86b-vdW": -8.1}, "800 °C": {"r²SCAN": -1.0, "PBEsol": -0.6, "RPBE": -0.4, "optB86b-vdW": -0.4}}}, "the lowest form, in r²SCAN": {"form": "The guest is on a site of Si, 0.05 Å from its centre. Empty or shared site: Mo (2.8 Å from the guest). An atom of Mo (2.7 Å from the guest) lies off the sites, 2.24 Å from an atom of Si. An atom of Si (3.2 Å from the guest) lies off the sites, 2.3 Å from an atom of Mo.", "guest's nearest atoms' distances, Å": {"Mo": [2.67, 2.76, 2.77, 2.77, 2.81, 2.81, 2.82, 2.82, 2.83, 2.84, 2.97, 2.99], "Si": [3.24]}, "guest's Bader charge, e": -0.1, "guest's Bader volume, Å³": 15.7, "guest's moment, μB": 0.0, "relaxation volume, Å³": 28.3, "atoms around the guest (x y z from it, Å)": "Mo -1.53 -1.78 -1.28; Mo 2.48 -0.04 1.21; Mo 1.21 2.49 -0.03; Mo -0.04 1.20 2.50; Mo -0.02 1.21 -2.54; Mo 1.10 -2.58 -0.07; Mo -1.28 2.51 -0.02; Mo 2.51 -0.02 -1.28; Mo -2.54 -0.03 1.23; Mo -0.02 -1.28 2.54; Mo -2.70 0.33 -1.19; Mo 0.31 -1.24 -2.70; Si -1.23 -2.91 0.70"}, "the highest saddle, in r²SCAN": {"on a hop in which": "an atom of Si moves 2.49 Å, the guest moves 2.39 Å, an atom of Mo moves 1.67 Å and an atom of Mo moves 1.36 Å", "guest's nearest atoms' distances, Å": {"Si": [2.25], "Mo": [2.44, 2.44, 2.44, 2.76, 2.77, 2.77]}, "guest's Bader charge, e": -0.31, "guest's Bader volume, Å³": 15.6, "guest's moment, μB": 0.0, "relaxation volume, Å³": 31.0, "atoms around the guest (x y z from it, Å)": "Si -1.29 -1.31 1.29; Mo 0.54 2.15 1.01; Mo -1.01 0.53 -2.16; Mo 2.15 -1.02 -0.53; Mo -2.00 1.72 0.81; Mo 1.73 -0.82 2.00; Mo -0.80 -2.01 -1.73; Si 1.69 1.68 -1.70; Mo -0.79 0.44 3.25; Mo -3.26 -0.81 -0.45; Mo 0.45 -3.27 0.79; Mo -0.78 2.90 -1.67; Mo 2.91 1.65 0.78; Mo 1.66 -0.79 -2.91"}, "path": {"about": "Energies here are r²SCAN's with the quicker settings, over form A, which is the lowest with the final ones. These hops can be repeated without end, and each round advances the guest by 2.44 Å along [0 1 0] on average.", "forms": {"A": {"energy, eV": 0.0, "form": "The guest is on a site of Si, 0.05 Å from its centre. Empty or shared site: Mo (2.8 Å from the guest). An atom of Mo (2.7 Å from the guest) lies off the sites, 2.24 Å from an atom of Si. An atom of Si (3.2 Å from the guest) lies off the sites, 2.3 Å from an atom of Mo."}, "B": {"energy, eV": 0.01, "form": "The guest is on a site of Si, 0.02 Å from its centre. Empty or shared site: Mo (2.7 Å from the guest). An atom of Si (2.6 Å from the guest) lies off the sites, 2.28 Å from an atom of Si. An atom of Mo (3.7 Å from the guest) lies off the sites, 2.28 Å from an atom of Si."}, "C": {"energy, eV": 1.92, "form": "The guest lies off the sites, 0.76 Å from the nearest. Empty or shared site: Mo (0.8 Å from the guest). An atom of Mo (2.5 Å from the guest) lies off the sites, 2.29 Å from an atom of Mo."}}, "hops": [{"from": "A", "to": "B", "in which": "an atom of Mo moves 1.51 Å", "top, eV": 0.33}, {"from": "B", "to": "C", "in which": "an atom of Si moves 2.49 Å, the guest moves 2.39 Å, an atom of Mo moves 1.67 Å and an atom of Mo moves 1.36 Å", "top, eV": 2.89}, {"from": "C", "to": "C", "in which": "the guest moves 1.75 Å, an atom of Mo moves 1.54 Å and an atom of Mo moves 1.54 Å", "top, eV": 2.79}, {"from": "C", "to": "B", "in which": "an atom of Si moves 2.49 Å, the guest moves 2.39 Å, an atom of Mo moves 1.67 Å and an atom of Mo moves 1.36 Å", "top, eV": 2.89}, {"from": "B", "to": "B", "in which": "an atom of Mo moves 2.25 Å and an atom of Si moves 1.73 Å", "top, eV": 1.56}, {"from": "B", "to": "B", "in which": "an atom of Si moves 1.58 Å, an atom of Mo moves 1.31 Å and an atom of Mo moves 1.23 Å", "top, eV": 0.19}, {"from": "B", "to": "A", "in which": "an atom of Mo moves 1.51 Å", "top, eV": 0.33}]}, "run_times": ["r²SCAN relaxation of the perfect supercell, in our DFT code (128 atoms): 153 s on 16 vCPUs (Intel Xeon).", "r²SCAN single points at the full cutoff, on the fine mesh with a search for lower electronic states, and on the coarse mesh, in our DFT code, 5 runs (128 to 129 atoms): 40 to 70 s each on one H100.", "single points in PBEsol, RPBE, optB86b-vdW, in our DFT code, 2 runs (128 to 129 atoms): 12 to 27 s each on one H100.", "relaxations of a reference crystal or molecule in each functional, in our DFT code, 8 runs (1 to 8 atoms): 5 to 21 s each on 8 vCPUs (AMD EPYC).", "a search for forms and paths with the learned potential PET-MAD-S 1.6, which only proposes structures, 2 runs (129 atoms): 3,119 to 3,513 s each on 8 vCPUs (AMD EPYC).", "a stretch of the search for the lowest path, which is many r²SCAN relaxations and elastic bands, in our DFT code (129 atoms): 1,880 s on one H100."]}